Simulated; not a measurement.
{"material": "P-3m1 Mg₃Nb₆O₁₁(01-12) on I-42m Cu₂HgSiTe₄(001)", "family": "junctions of semiconductors and insulators", "design": {"substrate": "Cu2HgSiTe4", "film": "Mg3Nb6O11", "fit": 1}, "method": "One abrupt interface between two stoichiometric slabs in vacuum, at 0 K, with the film strained to the substrate. Indices are on the axes of each space group's standard setting. Each crystal was relaxed beforehand in r²SCAN+rVV10 in VASP. The learned potential PET-MAD ranked its faces and endings, and with D3 chose the arrangement, and but for magnetic metals and some other magnets set the film's thinning and inner displacements and each slab's far face, which DFT holds as they are. r²SCAN+rVV10 in our DFT code (PAW, 480 eV, dipole correction) relaxed up to 6 Å on each side of the interface, and the same atoms of each slab alone, for up to three pairs of endings. The values are those of the pair with the highest work of separation less the cost of its two cuts, which is the potential's less what the bare slabs gain in DFT. Band edges are those of the unstrained bulk crystals in HSE06, plus any spin–orbit shift from r²SCAN in VASP, lined up by the atoms' potentials in each slab's middle, and followed to the interface along any field there.", "check_against_measurements": {"summary": "The valence offsets were compared with published measurements on 103 pairs, whatever face was measured, and the conduction offsets on 40, many of them derived from measured gaps. They were 0.91 and 0.93 eV off (root mean square). Half of the valence offsets were within 0.38 eV, but 19 missed by over 1 eV, and the worst by 3.9 eV. Sorted afterwards, those with a face that is said to be made neutral by a partly filled plane, or with a warning of a field, did no better than predicting no change, and those with a gap of over 6 eV were about 1.2 eV off. The work and the dipole are unchecked. About a fifth of the library was added after this comparison: most of its magnets, ordered alloys and semimetals, every crystal of over 24 atoms, and those with Pr, Nd or a noble gas.", "properties": {"valence offset": {"bar": "missed, with a mean error in a change of 0.92 eV, against a bar of 0.35 and 1.76 for predicting no change", "least_change_taken_as_resolved": "0.95 eV"}, "conduction offset": {"bar": "missed, with a mean error in a change of 0.70 eV, against a bar of 0.35 and 1.42 for predicting no change", "least_change_taken_as_resolved": "0.95 eV"}}}, "warnings": ["Spin–orbit coupling may close or invert Cu₂HgSiTe₄'s gap, which these edges don't allow for, so they may be out by a few tenths of an eV.", "Nothing tests how far the two crystals would react in time, or whether this interface could be grown. Other faces, endings or oxygen contents can give very different values."], "caution": "Some of these results are doubtful; see the notes after them.", "substrate": {"formula": "Cu2HgSiTe4", "space_group": "I-42m", "lattice_lengths_A": [6.121, 6.121, 11.793], "face": "(001)", "cells_in_the_ending": 1, "outer_planes_before_relaxing": "Cu, Te₂ at 1.4 Å, HgSi at 2.9 Å (the cut goes through a plane of Cu₂, and leaves it partly filled, with Cu)", "on_the_relaxed_bare_face": "each element's outermost atom lies at a depth of 0.0 Å for Cu, 0.0 Å for Te, 1.6 Å for Hg and 1.7 Å for Si", "hse06_gap_eV": 0.69, "r2scan_rvv10_gap_without_spin_orbit_coupling_eV": 0.3, "spin_orbit_coupling_included": true, "bare_ionisation_energy_eV": 4.79, "bare_electron_affinity_eV": 4.1}, "film": {"formula": "Mg3Nb6O11", "space_group": "P-3m1", "lattice_lengths_A": [6.031, 6.031, 7.445], "face": "(01-12)", "cells_in_the_ending": 1, "outer_planes_before_relaxing": "O, NbO₂ at 0.5 Å, MgNb₂O₂ at 1.0 Å, MgO at 1.5 Å (the cut goes through a plane of O₂, and leaves it partly filled, with O)", "on_the_relaxed_bare_face": "each element's outermost atom lies at a depth of 0.0 Å for O, 0.9 Å for Nb and 1.5 Å for Mg", "note": "The lattice lengths are the unstrained crystal's, and the bare levels the strained film's.", "hse06_gap_eV": 1.18, "r2scan_rvv10_gap_without_spin_orbit_coupling_eV": 0.48, "spin_orbit_coupling_included": true, "bare_ionisation_energy_eV": 3.92, "bare_electron_affinity_eV": 2.74}, "fit": "1 cell of Mg₃Nb₆O₁₁(01-12) on 2 of Cu₂HgSiTe₄(001), with [2-1-10] along [100], in 74.9 Å² and 224 atoms; the film is strained by +1.5% and −4.6% in the plane and +1.6% along its normal", "values": {"valence_offset_eV": -0.04, "conduction_offset_eV": 0.44, "work_of_separation_J_per_m2": 1.2, "shortest_distance_across_A": 1.98, "interface_dipole_eV": -0.91, "alignment": "between types I and II, as the two valence edges are nearly level"}, "standard_errors": {}, "definitions": {"valence_offset_eV": "The film's valence edge less the substrate's.", "conduction_offset_eV": "The film's conduction edge less the substrate's.", "work_of_separation_J_per_m2": "The energy to part the interface into two relaxed slabs, with the film still strained.", "shortest_distance_across_A": "The shortest distance between an atom of the substrate and one of the film.", "interface_dipole_eV": "How far joining raises the film's levels against the substrate's, from where a common vacuum level puts them."}, "search": ["the learned potential PET-MAD, with D3's dispersion, relaxed 32 placings, and has a work of separation of 1.21 J/m² for this one", "Cu₂HgSiTe₄ ends, before relaxing and in one cell of its face, in Cu, Te₂ at 1.4 Å, HgSi at 2.9 Å (the cut goes through a plane of Cu₂, and leaves it partly filled, with Cu)", "Mg₃Nb₆O₁₁ ends, before relaxing and in one cell of its face, in O, NbO₂ at 0.5 Å, MgNb₂O₂ at 1.0 Å, MgO at 1.5 Å (the cut goes through a plane of O₂, and leaves it partly filled, with O)"], "other_endings": [], "bonding": "shortest distance across 1.98 Å (O–Cu, the film's atom first); contacts within 1.17 times their covalent radii and 0.7 Å of both atoms' shortest: O–Cu 2.7 per nm² at 1.98–2.22 Å, Nb–Cu 5.3 per nm² at 2.62–2.79 Å, Nb–Te 5.3 per nm² at 2.80–3.21 Å", "structure": {"cell_A": [[6.121, 0.0, 0.0], [0.0, 12.243, 0.0], [0.0, 0.0, 60.48]], "symbols": "Cu Te Te Hg Si Te Te Cu Cu Te Te Hg Si Te Te Cu Cu Te Te Hg Si Te Te Cu Cu Te Te Hg Si Te Te Cu Cu Te Te Hg Si Te Te Cu Cu Te Te Hg Si Te Te Cu Cu Te Te Hg Si Te Te Cu Cu Te Te Hg Si Te Te Cu O Nb O O O O Mg Nb Nb Mg O Nb Nb Mg O O O O Nb O O Nb O O O O Mg Nb Nb Mg O Nb Nb Mg O O O O Nb O O Nb O O O O Mg Nb Nb Mg O Nb Nb Mg O O O O Nb O O Nb O O O O Mg Nb Nb Mg O Nb Nb Mg O O O O Nb O O Nb O O O O Mg Nb Nb Mg O Nb Nb Mg O O O O Nb O O Nb O O O O Mg Nb Nb Mg O Nb Nb Mg O O O O Nb O O Nb O O O O Mg Nb Nb Mg O Nb Nb Mg O O O O Nb O O Nb O O O O Mg Nb Nb Mg O Nb Nb Mg O O O O Nb O", "substrate_atoms": 64, "positions_from_the_learned_potential_A": [[3.06, 0.05, 6.62], [1.2, 4.62, 6.65], [4.97, 1.53, 6.65], [3.05, 3.05, 8.15], [6.12, 12.24, 8.31], [4.69, 4.71, 9.86], [1.43, 1.41, 9.87], [6.12, 3.06, 11.22], [3.06, 6.12, 11.22], [4.46, 1.66, 12.57], [1.66, 4.46, 12.57], [0.0, 0.0, 14.17], [3.06, 3.06, 14.17], [1.66, 1.66, 15.76], [4.46, 4.46, 15.76], [3.06, 0.0, 17.11], [0.0, 3.06, 17.11], [1.4, 4.72, 18.46], [4.72, 1.4, 18.46], [3.06, 3.06, 20.06], [0.0, 0.0, 20.06], [4.72, 4.72, 21.66], [1.4, 1.4, 21.66], [6.12, 3.06, 23.01], [3.06, 6.12, 23.01], [4.43, 1.67, 24.39], [1.66, 4.43, 24.41], [6.08, 12.22, 25.89], [3.01, 3.01, 26.05], [1.54, 1.57, 27.73], [4.56, 4.49, 27.37], [5.92, 2.96, 28.91], [3.06, 6.17, 6.62], [1.2, 10.75, 6.65], [4.97, 7.65, 6.65], [3.05, 9.17, 8.15], [6.12, 6.12, 8.31], [4.69, 10.83, 9.86], [1.43, 7.53, 9.87], [6.12, 9.18, 11.22], [3.06, 12.24, 11.22], [4.46, 7.78, 12.57], [1.66, 10.58, 12.57], [0.0, 6.12, 14.17], [3.06, 9.18, 14.17], [1.66, 7.78, 15.76], [4.46, 10.58, 15.76], [3.06, 6.12, 17.11], [0.0, 9.18, 17.11], [1.4, 10.84, 18.46], [4.72, 7.52, 18.46], [3.06, 9.18, 20.06], [0.0, 6.12, 20.06], [4.72, 10.84, 21.66], [1.4, 7.52, 21.66], [6.12, 9.18, 23.01], [3.06, 12.24, 23.01], [4.47, 7.78, 24.34], [1.66, 10.6, 24.35], [0.17, 6.33, 25.92], [3.09, 9.2, 25.9], [1.87, 7.82, 27.61], [4.5, 10.53, 27.55], [0.74, 9.93, 28.44], [1.14, 9.6, 53.86], [0.33, 11.02, 53.05], [2.8, 4.98, 53.42], [5.78, 4.94, 53.09], [1.53, 0.19, 52.86], [4.88, 12.16, 53.03], [2.98, 3.32, 52.46], [4.21, 6.3, 52.66], [1.36, 6.05, 52.59], [6.08, 1.39, 52.25], [6.0, 7.51, 52.37], [1.7, 8.65, 51.97], [4.45, 8.74, 51.69], [3.23, 12.07, 51.86], [4.58, 2.59, 51.72], [1.33, 2.72, 51.7], [0.0, 10.17, 51.36], [3.07, 10.17, 51.39], [5.96, 4.05, 51.08], [4.39, 5.4, 50.8], [1.41, 5.46, 50.69], [2.94, 6.87, 50.35], [6.03, 0.72, 50.3], [2.99, 0.73, 50.12], [4.44, 8.23, 49.74], [1.5, 8.28, 49.88], [6.04, 11.15, 49.62], [1.31, 2.11, 49.64], [4.63, 2.11, 49.62], [2.94, 9.56, 49.2], [2.95, 3.41, 49.23], [4.6, 4.69, 48.72], [1.29, 4.68, 48.71], [6.08, 7.93, 48.66], [1.53, 10.85, 48.58], [4.4, 10.85, 48.59], [2.94, 6.06, 48.29], [6.02, 6.08, 48.12], [2.96, 12.22, 47.99], [1.43, 1.38, 47.64], [4.49, 1.38, 47.64], [6.02, 2.79, 47.3], [2.97, 8.93, 47.18], [6.02, 8.95, 47.01], [1.35, 4.15, 46.72], [4.58, 4.15, 46.72], [2.97, 7.07, 46.62], [4.37, 10.31, 46.57], [1.55, 10.31, 46.56], [6.02, 5.48, 46.11], [6.02, 11.59, 46.1], [1.55, 0.64, 45.65], [4.37, 0.64, 45.65], [2.96, 3.87, 45.6], [4.58, 6.8, 45.49], [1.35, 6.8, 45.49], [6.03, 2.0, 45.21], [2.96, 2.02, 45.04], [6.02, 8.16, 44.91], [4.49, 9.57, 44.57], [1.43, 9.57, 44.56], [2.96, 10.98, 44.22], [6.03, 4.87, 44.1], [2.96, 4.89, 43.93], [4.41, 0.09, 43.64], [1.52, 0.09, 43.64], [6.03, 3.01, 43.54], [1.31, 6.25, 43.49], [4.61, 6.25, 43.49], [2.96, 1.42, 43.03], [2.96, 7.53, 43.02], [4.61, 8.82, 42.57], [1.31, 8.82, 42.57], [6.02, 12.06, 42.52], [1.52, 2.74, 42.41], [4.41, 2.74, 42.41], [2.97, 10.18, 42.13], [6.02, 10.2, 41.96], [2.96, 4.1, 41.83], [1.43, 5.51, 41.49], [4.49, 5.51, 41.49], [6.02, 6.92, 41.14], [2.97, 0.81, 41.02], [6.02, 0.83, 40.85], [1.35, 8.27, 40.56], [4.58, 8.27, 40.56], [2.97, 11.19, 40.46], [4.37, 2.19, 40.41], [1.55, 2.19, 40.41], [6.02, 9.6, 39.95], [6.02, 3.48, 39.95], [1.55, 4.76, 39.49], [4.37, 4.76, 39.49], [2.96, 8.0, 39.44], [4.58, 10.92, 39.33], [1.35, 10.92, 39.34], [6.03, 6.12, 39.05], [2.96, 6.14, 38.88], [6.02, 0.04, 38.75], [4.49, 1.45, 38.41], [1.43, 1.45, 38.41], [2.96, 2.86, 38.06], [6.03, 8.99, 37.94], [2.96, 9.01, 37.77], [4.41, 4.22, 37.48], [1.52, 4.22, 37.48], [6.03, 7.13, 37.38], [1.31, 10.38, 37.33], [4.61, 10.37, 37.33], [2.96, 5.54, 36.87], [2.96, 11.66, 36.87], [4.61, 0.7, 36.41], [1.31, 0.7, 36.41], [6.02, 3.94, 36.36], [1.52, 6.86, 36.25], [4.41, 6.86, 36.26], [2.97, 2.06, 35.97], [6.02, 2.08, 35.8], [2.96, 8.22, 35.67], [1.43, 9.63, 35.33], [4.49, 9.63, 35.33], [6.02, 11.04, 34.98], [2.96, 4.92, 34.86], [6.02, 4.92, 34.67], [1.36, 0.16, 34.4], [4.58, 0.16, 34.4], [2.96, 3.06, 34.28], [4.36, 6.31, 34.26], [1.55, 6.3, 34.27], [6.04, 1.46, 33.75], [6.01, 7.6, 33.79], [1.54, 8.89, 33.36], [4.36, 8.91, 33.33], [2.98, 12.15, 33.28], [4.56, 2.75, 33.14], [1.37, 2.74, 33.11], [6.04, 10.27, 32.89], [2.92, 10.28, 32.77], [6.01, 4.13, 32.57], [4.47, 5.55, 32.25], [1.42, 5.55, 32.24], [2.94, 6.99, 31.95], [6.04, 0.87, 31.71], [2.93, 0.83, 31.51], [4.37, 8.36, 31.3], [1.49, 8.37, 31.33], [0.02, 11.26, 31.18], [1.3, 2.27, 31.08], [4.63, 2.27, 31.13], [2.91, 9.7, 30.76], [2.95, 3.52, 30.61], [4.56, 4.86, 30.27], [1.29, 4.85, 30.3], [6.0, 8.02, 30.24], [1.58, 11.01, 29.91], [4.33, 11.04, 30.46], [2.9, 6.12, 30.03], [6.01, 6.18, 29.73], [3.2, 0.08, 29.64], [4.47, 1.39, 29.21]], "relaxed_positions_A": [[3.06, 0.05, 6.62], [1.2, 4.62, 6.65], [4.97, 1.53, 6.65], [3.05, 3.05, 8.15], [6.12, 12.24, 8.31], [4.69, 4.71, 9.86], [1.43, 1.41, 9.87], [6.12, 3.06, 11.22], [3.06, 6.12, 11.22], [4.46, 1.66, 12.57], [1.66, 4.46, 12.57], [0.0, 0.0, 14.17], [3.06, 3.06, 14.17], [1.66, 1.66, 15.76], [4.46, 4.46, 15.76], [3.06, 0.0, 17.11], [0.0, 3.06, 17.11], [1.4, 4.72, 18.46], [4.72, 1.4, 18.46], [3.06, 3.06, 20.06], [0.0, 0.0, 20.06], [4.72, 4.72, 21.66], [1.4, 1.4, 21.66], [6.12, 3.06, 23.01], [3.06, 6.12, 23.01], [4.47, 1.65, 24.34], [1.65, 4.46, 24.37], [6.15, 12.34, 25.95], [2.95, 2.91, 26.01], [1.46, 1.56, 27.94], [4.46, 4.49, 27.35], [5.83, 3.0, 28.95], [3.06, 6.17, 6.62], [1.2, 10.75, 6.65], [4.97, 7.65, 6.65], [3.05, 9.17, 8.15], [6.12, 6.12, 8.31], [4.69, 10.83, 9.86], [1.43, 7.53, 9.87], [6.12, 9.18, 11.22], [3.06, 12.24, 11.22], [4.46, 7.78, 12.57], [1.66, 10.58, 12.57], [0.0, 6.12, 14.17], [3.06, 9.18, 14.17], [1.66, 7.78, 15.76], [4.46, 10.58, 15.76], [3.06, 6.12, 17.11], [0.0, 9.18, 17.11], [1.4, 10.84, 18.46], [4.72, 7.52, 18.46], [3.06, 9.18, 20.06], [0.0, 6.12, 20.06], [4.72, 10.84, 21.66], [1.4, 7.52, 21.66], [6.12, 9.18, 23.01], [3.06, 12.24, 23.01], [4.47, 7.77, 24.35], [1.65, 10.61, 24.36], [0.17, 6.28, 25.93], [3.09, 9.22, 25.91], [1.84, 7.83, 27.6], [4.46, 10.6, 27.54], [0.67, 9.94, 28.46], [1.12, 9.58, 53.89], [0.31, 11.0, 53.08], [2.78, 4.96, 53.45], [5.77, 4.92, 53.12], [1.52, 0.17, 52.89], [4.86, 12.15, 53.06], [2.97, 3.31, 52.49], [4.2, 6.29, 52.69], [1.34, 6.03, 52.62], [6.06, 1.37, 52.28], [5.99, 7.49, 52.4], [1.68, 8.63, 52.0], [4.44, 8.72, 51.72], [3.22, 12.05, 51.89], [4.56, 2.57, 51.75], [1.32, 2.7, 51.73], [-0.01, 10.15, 51.39], [3.05, 10.15, 51.42], [5.95, 4.04, 51.11], [4.38, 5.38, 50.83], [1.39, 5.44, 50.72], [2.93, 6.85, 50.38], [6.02, 0.7, 50.33], [2.98, 0.71, 50.15], [4.42, 8.21, 49.77], [1.48, 8.26, 49.91], [6.03, 11.13, 49.65], [1.29, 2.1, 49.67], [4.61, 2.09, 49.66], [2.93, 9.54, 49.23], [2.94, 3.39, 49.26], [4.59, 4.67, 48.75], [1.27, 4.66, 48.74], [6.07, 7.92, 48.69], [1.51, 10.83, 48.61], [4.39, 10.83, 48.62], [2.93, 6.04, 48.32], [6.01, 6.06, 48.15], [2.95, 12.2, 48.02], [1.42, 1.36, 47.67], [4.48, 1.36, 47.67], [6.01, 2.78, 47.33], [2.95, 8.91, 47.21], [6.01, 8.93, 47.04], [1.33, 4.13, 46.75], [4.57, 4.13, 46.75], [2.95, 7.05, 46.65], [4.36, 10.29, 46.6], [1.54, 10.29, 46.6], [6.01, 5.46, 46.14], [6.01, 11.58, 46.13], [1.54, 0.62, 45.68], [4.36, 0.62, 45.68], [2.95, 3.86, 45.63], [4.57, 6.78, 45.52], [1.33, 6.78, 45.52], [6.01, 1.98, 45.24], [2.95, 2.0, 45.07], [6.01, 8.14, 44.94], [4.48, 9.55, 44.6], [1.42, 9.55, 44.59], [2.95, 10.96, 44.25], [6.01, 4.85, 44.13], [2.95, 4.87, 43.96], [4.39, 0.07, 43.67], [1.51, 0.07, 43.67], [6.01, 2.99, 43.57], [1.3, 6.23, 43.52], [4.6, 6.23, 43.52], [2.95, 1.4, 43.06], [2.95, 7.52, 43.05], [4.6, 8.8, 42.6], [1.3, 8.8, 42.6], [6.01, 12.04, 42.55], [1.51, 2.72, 42.44], [4.39, 2.72, 42.44], [2.95, 10.16, 42.16], [6.01, 10.18, 41.99], [2.95, 4.08, 41.86], [1.42, 5.49, 41.52], [4.48, 5.49, 41.52], [6.01, 6.9, 41.17], [2.95, 0.79, 41.05], [6.01, 0.81, 40.88], [1.33, 8.26, 40.59], [4.57, 8.26, 40.59], [2.95, 11.17, 40.49], [4.36, 2.17, 40.44], [1.54, 2.17, 40.44], [6.01, 9.58, 39.98], [6.01, 3.46, 39.98], [1.54, 4.74, 39.52], [4.36, 4.74, 39.52], [2.95, 7.98, 39.47], [4.57, 10.9, 39.36], [1.33, 10.9, 39.37], [6.01, 6.1, 39.08], [2.95, 6.12, 38.91], [6.01, 0.02, 38.78], [4.48, 1.43, 38.44], [1.42, 1.43, 38.44], [2.95, 2.84, 38.09], [6.01, 8.97, 37.97], [2.95, 8.99, 37.8], [4.39, 4.2, 37.51], [1.51, 4.2, 37.51], [6.01, 7.11, 37.41], [1.3, 10.36, 37.36], [4.6, 10.35, 37.36], [2.95, 5.52, 36.9], [2.95, 11.64, 36.9], [4.6, 0.68, 36.44], [1.3, 0.69, 36.44], [6.01, 3.92, 36.39], [1.51, 6.84, 36.28], [4.39, 6.84, 36.29], [2.95, 2.05, 36.0], [6.01, 2.07, 35.83], [2.95, 8.2, 35.7], [1.42, 9.61, 35.36], [4.48, 9.61, 35.36], [6.01, 11.02, 35.01], [2.94, 4.89, 34.9], [6.0, 4.88, 34.68], [1.34, 0.15, 34.43], [4.57, 0.15, 34.42], [2.94, 3.03, 34.31], [4.35, 6.28, 34.29], [1.53, 6.27, 34.3], [6.02, 1.44, 33.77], [5.99, 7.57, 33.83], [1.51, 8.86, 33.39], [4.34, 8.88, 33.37], [2.96, 12.11, 33.31], [4.55, 2.75, 33.15], [1.34, 2.75, 33.13], [6.02, 10.25, 32.92], [2.9, 10.24, 32.81], [6.0, 4.12, 32.58], [4.47, 5.54, 32.29], [1.4, 5.53, 32.27], [2.92, 6.94, 32.0], [6.02, 0.86, 31.74], [2.91, 0.84, 31.58], [4.35, 8.3, 31.34], [1.48, 8.32, 31.37], [-0.07, 11.24, 31.21], [1.31, 2.2, 31.08], [4.59, 2.26, 31.13], [2.9, 9.67, 30.8], [2.93, 3.5, 30.7], [4.51, 4.86, 30.29], [1.25, 4.8, 30.32], [5.99, 7.94, 30.32], [1.52, 10.9, 29.97], [4.27, 11.0, 30.5], [2.86, 6.07, 30.09], [5.98, 6.11, 29.69], [3.07, 0.06, 29.67], [4.38, 1.35, 29.27]], "largest_force_eV_per_A": 0.076}, "notes_on_the_results": {"known_limit": "Our DFT code often warns that a k-mesh, which is shifted off Γ, lacks the crystal's symmetry. For 107 bulk crystals with that warning, the HSE06 gaps were within 0.1 eV of VASP's. Its effect on the slabs is untested. ", "warnings": ["Cu₂HgSiTe₄'s bare levels, and so the dipole, are those of its partly filled plane, and may be far from a real surface's. So may the line-up, where the crystals hardly bond.", "Alone, the slab of Mg₃Nb₆O₁₁ has states deep in its gap, as a face that isn't fully reconstructed does. Its bare levels, the dipole and the work may therefore be far from a real surface's, and so may the line-up where the crystals hardly bond.", "The joined cell has next to no gap in r²SCAN, so the offsets depend on how the states there are filled.", "Alone, the slab of Cu₂HgSiTe₄ has rearranged, moving an atom of Cu by 1.3 Å. Its bare levels are that slab's, and the work is measured against it."]}, "run_times": ["structure search with the learned potential PET-MAD and D3 (224 atoms): 515 s on 16 vCPUs (AMD EPYC).", "r²SCAN+rVV10 potentials and edges of a bulk crystal in our DFT code, 2 runs (8 to 20 atoms): 6 to 10 s each on 16 vCPUs (AMD EPYC).", "HSE06 band edges of a bulk crystal in our DFT code, 2 runs (8 to 20 atoms): 12 to 24 s each on 16 vCPUs (AMD EPYC).", "r²SCAN+rVV10 relaxation of a slab in our DFT code, 3 runs (64 to 224 atoms): 90 to 2,085 s each on 16 vCPUs (AMD EPYC).", "r²SCAN+rVV10 single point of a slab in our DFT code, 3 runs (64 to 224 atoms): 46 to 506 s each on 16 vCPUs (AMD EPYC)."]}